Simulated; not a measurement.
{"series": "O replaced by 2 Cl, on bare hexagonal La₂O₃(0001)", "what_changes": "the coverage", "about": "These values are gathered from the members' own records, and the series may have further members that aren't given here. A pair of members is compared in the methods that have both. The methods disagree on it if two put it in opposite orders, each by more than any stated margin, and it's otherwise too close to tell if one is within that margin. Signs are counted likewise. A percentage is null where the mean size is within the margin. Agreement between methods doesn't show that they're right.", "quantities": [{"quantity": "the mean energy of O(surface) + 2 HCl(g) → 2 Cl(surface) + H₂O(g), in eV", "methods_and_checks": ["r²SCAN+rVV10, on the lowest structures that a search on learned potentials and DFT's relaxations found. A mean or a change counts from the starting surface. RPBE, rev-vdW-DF2 and HSE06 are single points on the r²SCAN+rVV10 structures and lattice, and of those only rev-vdW-DF2 has dispersion. The cell keeps the untreated lattice, so a modified layer can be strained. Energies have no zero-point, thermal or spin–orbit terms, and none is a barrier. These values haven't been checked against measurements."], "members": [{"member": "0.8 per nm², or 1/9 for each (1×1) cell of the unreconstructed face", "note": "The added atoms lie on the surface, and break none of its back bonds. New bonds among the surface's own atoms: 2 La–O.", "r²SCAN+rVV10": -2.68, "RPBE": -1.76, "rev-vdW-DF2": -2.32, "HSE06": -2.54}, {"member": "1.7 per nm², or 2/9 for each (1×1) cell of the unreconstructed face", "note": "The added atoms lie on the surface, and break none of its back bonds. New bonds among the surface's own atoms: 3 La–O.", "r²SCAN+rVV10": -2.71, "RPBE": -1.8, "rev-vdW-DF2": -2.36, "HSE06": -2.53}, {"member": "3.3 per nm², or 4/9 for each (1×1) cell of the unreconstructed face", "note": "Back bonds broken in the cell, besides those of the atoms that were exchanged: 22. Added atoms that lie beneath a neighbour: 0. Atoms other than H, N, O, S and halogens that lie over 1.2 Å from the starting places that they best match: 9 La (up to 2.4 Å). With so many moved, another matching of the atoms could give far fewer broken and new bonds. New bonds among the surface's own atoms: 8 La–O.", "r²SCAN+rVV10": -3.05, "RPBE": -2.51, "rev-vdW-DF2": -2.79, "HSE06": -3.1}, {"member": "5.8 per nm², or 7/9 for each (1×1) cell of the unreconstructed face", "note": "Back bonds broken in the cell, besides those of the atoms that were exchanged: 18. Added atoms that lie beneath a neighbour: 9. Atoms other than H, N, O, S and halogens that lie over 1.2 Å from the starting places that they best match: 9 La (up to 4.7 Å; 6 lifted by over 1.5 Å, and at most 4.3). With so many moved, another matching of the atoms could give far fewer broken and new bonds. New bonds among the surface's own atoms: 9 La–O.", "r²SCAN+rVV10": -2.91, "RPBE": -2.41, "rev-vdW-DF2": -2.63, "HSE06": -2.9}, {"member": "7.5 per nm², or 1 for each (1×1) cell of the unreconstructed face", "note": "Back bonds broken in the cell, besides those of the atoms that were exchanged: 9. Added atoms that lie beneath a neighbour: 9. Atoms other than H, N, O, S and halogens that lie over 1.2 Å from the starting places that they best match: 9 La (up to 4.9 Å; 6 lifted by over 1.5 Å, and at most 4.3). With so many moved, another matching of the atoms could give far fewer broken and new bonds. New bonds among the surface's own atoms: 6 La–O.", "r²SCAN+rVV10": -2.82, "RPBE": -2.25, "rev-vdW-DF2": -2.55, "HSE06": -2.75}], "agreement": {"margin": 0.03, "all methods": {"on_each_member's_sign": {"agree": 5, "disagree": 0}, "on_each_pair's_order": {"agree": 9, "disagree": 0, "too_close_to_tell": 1}}, "RPBE against r²SCAN+rVV10": {"on_each_member's_sign": {"agree": 5, "disagree": 0}, "on_each_pair's_order": {"agree": 9, "disagree": 0, "too_close_to_tell": 1}, "mean_difference": 0.688, "mean_absolute_difference_as_percent_of_the_mean_size": 24.3, "mean_absolute_difference_in_changes_between_members_as_percent_of_their_mean_size": 128.7}, "rev-vdW-DF2 against r²SCAN+rVV10": {"on_each_member's_sign": {"agree": 5, "disagree": 0}, "on_each_pair's_order": {"agree": 9, "disagree": 0, "too_close_to_tell": 1}, "mean_difference": 0.304, "mean_absolute_difference_as_percent_of_the_mean_size": 10.7, "mean_absolute_difference_in_changes_between_members_as_percent_of_their_mean_size": 29.8}, "HSE06 against r²SCAN+rVV10": {"on_each_member's_sign": {"agree": 5, "disagree": 0}, "on_each_pair's_order": {"agree": 9, "disagree": 0, "too_close_to_tell": 1}, "mean_difference": 0.07, "mean_absolute_difference_as_percent_of_the_mean_size": 3.2, "mean_absolute_difference_in_changes_between_members_as_percent_of_their_mean_size": 62.8}}}, {"quantity": "the rise of the vacuum level over the slab's inside, in eV", "methods_and_checks": [{"for": ["0.8 per nm², or 1/9 for each (1×1) cell of the unreconstructed face", "1.7 per nm², or 2/9 for each (1×1) cell of the unreconstructed face"], "about": "r²SCAN+rVV10, on the lowest structures that a search on learned potentials and DFT's relaxations found. A mean or a change counts from the starting surface. RPBE, rev-vdW-DF2 and HSE06 are single points on the r²SCAN+rVV10 structures and lattice, and of those only rev-vdW-DF2 has dispersion. The cell keeps the untreated lattice, so a modified layer can be strained. Energies have no zero-point, thermal or spin–orbit terms, and none is a barrier. These values haven't been checked against measurements."}, {"for": ["3.3 per nm², or 4/9 for each (1×1) cell of the unreconstructed face", "5.8 per nm², or 7/9 for each (1×1) cell of the unreconstructed face", "7.5 per nm², or 1 for each (1×1) cell of the unreconstructed face"], "about": "r²SCAN+rVV10, on the lowest structures that a search on learned potentials and DFT's relaxations found. A mean or a change counts from the starting surface. RPBE, rev-vdW-DF2 and HSE06 are single points on the r²SCAN+rVV10 structures and lattice, and of those only rev-vdW-DF2 has dispersion. The cell keeps the untreated lattice, so a modified layer can be strained. Energies have no zero-point, thermal or spin–orbit terms, and none is a barrier. These values haven't been checked against measurements. A rebuilt layer's shift of levels depends on the structure that its search ended in, which all the methods share. In 76 such layers a second search moved it by a mean 22% (0.24 eV) in r²SCAN+rVV10, and by up to 2 eV, with a change of sign. It moved 78 plain overlayers' shifts by a mean 4%, and seven of those by 0.05 to 0.5 eV."}], "members": [{"member": "0.8 per nm², or 1/9 for each (1×1) cell of the unreconstructed face", "r²SCAN+rVV10": 0.66, "RPBE": 0.67, "rev-vdW-DF2": 0.62, "HSE06": 0.66}, {"member": "1.7 per nm², or 2/9 for each (1×1) cell of the unreconstructed face", "r²SCAN+rVV10": 1.24, "RPBE": 1.24, "rev-vdW-DF2": 1.16, "HSE06": 1.25}, {"member": "3.3 per nm², or 4/9 for each (1×1) cell of the unreconstructed face", "r²SCAN+rVV10": 1.66, "RPBE": 1.68, "rev-vdW-DF2": 1.54, "HSE06": 1.66}, {"member": "5.8 per nm², or 7/9 for each (1×1) cell of the unreconstructed face", "r²SCAN+rVV10": 1.19, "RPBE": 1.26, "rev-vdW-DF2": 1.12, "HSE06": 1.21}, {"member": "7.5 per nm², or 1 for each (1×1) cell of the unreconstructed face", "r²SCAN+rVV10": 1.65, "RPBE": 1.69, "rev-vdW-DF2": 1.54, "HSE06": 1.67}], "agreement": {"margin": 0.03, "all methods": {"on_each_member's_sign": {"agree": 5, "disagree": 0}, "on_each_pair's_order": {"agree": 8, "disagree": 0, "too_close_to_tell": 2}}, "RPBE against r²SCAN+rVV10": {"on_each_member's_sign": {"agree": 5, "disagree": 0}, "on_each_pair's_order": {"agree": 8, "disagree": 0, "too_close_to_tell": 2}, "mean_difference": 0.028, "mean_absolute_difference_as_percent_of_the_mean_size": 2.2, "mean_absolute_difference_in_changes_between_members_as_percent_of_their_mean_size": 6.9}, "rev-vdW-DF2 against r²SCAN+rVV10": {"on_each_member's_sign": {"agree": 5, "disagree": 0}, "on_each_pair's_order": {"agree": 9, "disagree": 0, "too_close_to_tell": 1}, "mean_difference": -0.084, "mean_absolute_difference_as_percent_of_the_mean_size": 6.6, "mean_absolute_difference_in_changes_between_members_as_percent_of_their_mean_size": 8.1}, "HSE06 against r²SCAN+rVV10": {"on_each_member's_sign": {"agree": 5, "disagree": 0}, "on_each_pair's_order": {"agree": 9, "disagree": 0, "too_close_to_tell": 1}, "mean_difference": 0.01, "mean_absolute_difference_as_percent_of_the_mean_size": 0.8, "mean_absolute_difference_in_changes_between_members_as_percent_of_their_mean_size": 2.4}}}, {"quantity": "the energy to take off LaCl₃(g), in eV", "methods_and_checks": ["r²SCAN+rVV10. Each value is one local removal from the lowest structure that a search found, with ligands from within 5 Å. What stays behind was only relaxed, so a value is an upper bound, and can jump by several eV between members with the atom that was within reach and how well its hole heals. All the methods share those structures, so their agreement doesn't make such a jump a trend in etching. None has been checked against a measurement. RPBE, rev-vdW-DF2 and HSE06 are single points on the r²SCAN+rVV10 structures and lattice, and of those only rev-vdW-DF2 has dispersion. The cell keeps the untreated lattice, so a modified layer can be strained. Energies have no zero-point, thermal or spin–orbit terms, and none is a barrier."], "members": [{"member": "1.7 per nm², or 2/9 for each (1×1) cell of the unreconstructed face", "note": "Bonds cut: 5 La–O and 8 La–Cl. It had 1 of its 3 ligands, and took 2 from other atoms.", "r²SCAN+rVV10": 7.35, "RPBE": 4.24, "rev-vdW-DF2": 6.68, "HSE06": 5.9}, {"member": "3.3 per nm², or 4/9 for each (1×1) cell of the unreconstructed face", "note": "Bonds cut: 3 La–O and 6 La–Cl. It had 3 of its 3 ligands already. With the rest in its lowest known form it would be 6.03 eV in r²SCAN+rVV10.", "r²SCAN+rVV10": 6.85, "RPBE": 4.01, "rev-vdW-DF2": 6.33, "HSE06": 5.5}, {"member": "5.8 per nm², or 7/9 for each (1×1) cell of the unreconstructed face", "note": "Bonds cut: 2 La–O and 7 La–Cl. It had 3 of its 3 ligands already.", "r²SCAN+rVV10": 6.36, "RPBE": 3.75, "rev-vdW-DF2": 5.83, "HSE06": 5.16}, {"member": "7.5 per nm², or 1 for each (1×1) cell of the unreconstructed face", "note": "Bonds cut: 7 La–Cl and 1 La–O. It had 3 of its 3 ligands already.", "r²SCAN+rVV10": 5.23, "RPBE": 2.95, "rev-vdW-DF2": 4.82, "HSE06": 4.21}], "agreement": {"margin": 0.03, "all methods": {"on_each_member's_sign": {"agree": 4, "disagree": 0}, "on_each_pair's_order": {"agree": 6, "disagree": 0}}, "RPBE against r²SCAN+rVV10": {"on_each_member's_sign": {"agree": 4, "disagree": 0}, "on_each_pair's_order": {"agree": 6, "disagree": 0}, "mean_difference": -2.71, "mean_absolute_difference_as_percent_of_the_mean_size": 42.0, "mean_absolute_difference_in_changes_between_members_as_percent_of_their_mean_size": 39.7}, "rev-vdW-DF2 against r²SCAN+rVV10": {"on_each_member's_sign": {"agree": 4, "disagree": 0}, "on_each_pair's_order": {"agree": 6, "disagree": 0}, "mean_difference": -0.532, "mean_absolute_difference_as_percent_of_the_mean_size": 8.3, "mean_absolute_difference_in_changes_between_members_as_percent_of_their_mean_size": 11.5}, "HSE06 against r²SCAN+rVV10": {"on_each_member's_sign": {"agree": 4, "disagree": 0}, "on_each_pair's_order": {"agree": 6, "disagree": 0}, "mean_difference": -1.25, "mean_absolute_difference_as_percent_of_the_mean_size": 19.5, "mean_absolute_difference_in_changes_between_members_as_percent_of_their_mean_size": 21.0}}}]}